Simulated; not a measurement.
{"reaction": "Rh(hfac)(CO) + CH4 → RhH(hfac)(CH3)(CO)", "what": "Oxidative addition in the gas: the metal inserts into the C–H bond of CH4.", "abbreviations": {"hfac": "hexafluoroacetylacetonate, C5HO2F6"}, "about": "One reaction of two uncharged molecules in the gas. The first is a precursor for atomic layer or chemical vapour deposition, a fragment of one or the product of its earlier exchanges, and the other a co-reactant, etchant, by-product or radical that it may meet. Such reactions run where doses overlap, and are only analogues of those on a surface. The reaction was listed by rule, so the same pair may react faster in another way, and its molecules may never have been made. Each is taken as a monomer, though some, such as BH3 and many of Al's, dimerise. Formulas show which atoms are joined, and no multiple bonds.", "method": {"program": "PySCF 2.15.1, in Gaussian basis sets with density fitting. Elements beyond Kr have scalar-relativistic core potentials, and lighter ones no relativity.", "search": "The learned potential OrbMol-v2 searched each molecule's shapes, conformers and spins. It sought the path from random guesses with the bonds half made, and by drawing the free molecules together, and followed each saddle down on both sides. Isomers of one complex are taken to interconvert freely.", "structures": "The lowest few forms of each molecule and the lowest path's saddles were relaxed in ωB97X-D3(BJ), in def2-TZVP with def2-SVP on C and H. So were that path's intermediates, and the reactants' complex and the deepest one where the potential binds them by over 34 kJ/mol, in one whole spin. That functional also gave the harmonic vibrations (by finite differences), the dipoles, the Mayer bond orders and the Hirshfeld charges, whose free atoms are spherical, spin-restricted Hartree–Fock ones.", "energies": "Single points on those structures in def2-TZVPD, with no counterpoise correction. ωB97M-V is the main method, and each molecule has the spin that is lowest in it. Open shells are unrestricted, and so is a singlet saddle, pair's complex or molecule with a partly filled d shell, where ωB97X-D3(BJ) finds that lower. Those states were tested for stability only in that functional, from which the others start. The d⁰ molecules of Cr, Ru and Os were tested too, unless a doubt says otherwise, but are taken as open shells only where all four functionals prefer that by 8 kJ/mol or more, since exact exchange favours it. Other singlet molecules are restricted and untested. r²SCAN has no exact exchange, and usually puts barriers too low. Spin–orbit coupling is left out, but for the levels of free O, OH and halogen atoms, which are from separate first-order PBE0 runs in our DFT code.", "thermal_terms": "Ideal gases at 1 bar, of rigid rotors with unscaled harmonic vibrations, each in one conformer. The entropy of modes under about 100 cm⁻¹ is damped by Grimme's formula. All the methods share these terms.", "rates": "Transition-state theory from the free reactants over each saddle, with Eckart's tunnelling. That is in series with their meeting, as hard spheres 5 Å across, and with the products' parting, by detailed balance with such a meeting (or for a single product, with its falling apart at kT/h). They're forward rates, in the limit of high pressure, with any complex in a steady state. An error of 10 kJ/mol changes one eightfold at 300 °C. The shared entropies' error can be tenfold too, and isn't in the spread."}, "known_errors": ["Against measurements on small molecules, ωB97M-V missed three of our five marks. Its reaction enthalpies are off by 7 kJ/mol on average (8%) in 27 cases with no transition metal, which passed, and by 20 (24%) in 14 with one, which missed. Its 16 rates of abstraction are off threefold on average, which passed. Its 12 other rates are off twentyfold, and their changes between like cases by 106%, which missed. The worst are its only two of transition metals: Ti(NMe2)4 with NH3 is ten million times too slow, for no known reason, and Fe(CO)4 with H2, which changes spin, 20,000 times too fast. Its 20 activation energies are off by 7 kJ/mol (42%), which missed. In that order CCSD(T), which lacks that Ti case, is off by 6%, 16%, elevenfold, eightfold and 21%. Four more cases have no calculated rate. Nearly all the rates are of silanes and germanes, and none is of Mo, W, Ru, Rh or Ir, nor of an exchange between centres, a silylation, an addition to an oxo or a transfer of O.", "In 47 random cases with a rate, most of them small, a separate search from other random starts gave one over ten times higher in 1 (2%), by 300,000 times, and over ten times lower in 2.", "DFT refines only the potential's lowest saddle for a stage, unless that fails. "], "molecules": {"Rh(hfac)(CO)": {"spin": "singlet", "other_spins_over_it_kJ_mol": {"triplet": {"ωB97M-V": 22.5, "PW6B95-D3(BJ)": 30.1, "PBE0-D3(BJ)": 24.9, "r²SCAN-D4": 31.2}}, "charges_e": ["Rh +0.31"], "dipole_D": 1.5, "symmetry_number": 1}, "CH4": {"spin": "singlet", "reacting_bonds": ["C–H 1.10 Å, order 1.00"], "dipole_D": 0.0, "symmetry_number": 12}, "RhH(hfac)(CH3)(CO)": {"spin": "singlet", "reacting_bonds": ["Rh–C 2.03 Å, order 1.04", "Rh–H 1.50 Å, order 0.96"], "charges_e": ["Rh +0.43"], "dipole_D": 1.79, "symmetry_number": 1}}, "the_parted_bond_in_the_product": "C–H 2.40 Å, order 0.05", "reaction_enthalpy_at_298_K_kJ_mol": {"ωB97M-V": -32.2, "PW6B95-D3(BJ)": -25.5, "PBE0-D3(BJ)": -41.2, "r²SCAN-D4": -64.2, "range": "38.7 kJ/mol, 95% of their mean size", "signs": "agree"}, "of_which_zero_point_kJ_mol": 2.0, "reaction_entropy_at_298_K_J_mol_K": -134.5, "ωB97M-V_reaction_free_energy_at_1_bar_kJ_mol": {"100 °C": 18.3, "200 °C": 32.0, "300 °C": 45.5, "400 °C": 58.7}, "paths": [{"whole_spin": "singlet", "tries": 192, "path": "The lowest found. A lower one may exist.", "stages": [{"no_barrier": "On the potential the free reactants can fall together into an intermediate with both the old and the new bonds with no barrier. ωB97X-D3(BJ) single points at 15 places on that approach, from +2 to -72 kJ/mol over those molecules in their lowest spins, show none over 4 kJ/mol, though one between two of them wouldn't show, and that functional and basis tend to bind more than ωB97M-V does."}, {"saddle_between": "an intermediate with both the old and the new bonds and the product, by descents on the potential, whose saddle is like this one", "imaginary_mode_cm-1": "615i", "enthalpy_over_the_free_reactants_at_298_K_kJ_mol": {"ωB97M-V": -23.6, "PW6B95-D3(BJ)": -18.1, "PBE0-D3(BJ)": -34.0, "r²SCAN-D4": -52.5, "range": "34.4 kJ/mol, 107% of their mean size", "signs": "agree"}, "of_which_zero_point_kJ_mol": -0.1, "entropy_at_298_K_J_mol_K": -138.3, "parting": ["C–H 1.66 Å, order 0.22"], "forming": ["Rh–C 2.08 Å, order 0.88", "Rh–H 1.52 Å, order 0.79"], "charge_on_the_first_reactants_atoms_e": 0.02, "structure_Å": "Rh 0.00 0.00 0.00; C -0.84 -0.18 -1.64; O -1.34 -0.27 -2.65; O 0.97 0.26 1.79; C 1.20 -0.63 2.64; C 0.84 -1.99 2.62; H 1.13 -2.62 3.46; C 0.12 -2.55 1.57; O -0.30 -2.00 0.51; C -0.25 -4.05 1.64; F -1.59 -4.20 1.58; F 0.17 -4.63 2.78; F 0.29 -4.71 0.61; C 2.00 -0.09 3.85; F 1.34 0.92 4.43; F 3.19 0.37 3.45; F 2.22 -1.03 4.79; C -0.25 2.06 -0.03; H -0.31 2.60 -0.99; H -1.24 2.08 0.45; H 0.89 1.03 -0.67; H 0.49 2.56 0.62"}], "lowest_complexes_found": [{"what": "an intermediate with both the old and the new bonds", "enthalpy_over_the_free_reactants_at_298_K_kJ_mol": {"ωB97M-V": -62.9, "PW6B95-D3(BJ)": -60.8, "PBE0-D3(BJ)": -67.4, "r²SCAN-D4": -74.9, "range": "14.1 kJ/mol, 21% of their mean size", "signs": "agree"}, "entropy_at_298_K_J_mol_K": -131.8, "parting": ["C–H 1.14 Å, order 0.81"], "forming": ["Rh–C 2.38 Å, order 0.31", "Rh–H 1.87 Å, order 0.22"], "charge_on_the_first_reactants_atoms_e": -0.09}]}], "rates": {"°C": [100, 200, 300, 400], "log10_rate_constant_cm3_per_molecule_and_s": {"ωB97M-V": [-10.4, -10.9, -11.2, -11.4], "PW6B95-D3(BJ)": [-11.2, -11.5, -11.8, -11.9], "PBE0-D3(BJ)": [-9.4, -9.9, -10.3, -10.7], "r²SCAN-D4": [-9.2, -9.2, -9.3, -9.4], "range": [2.0, 2.3, 2.5, 2.5]}, "ωB97M-V_log10_chance_per_collision": [-1.2, -1.7, -2.1, -2.3], "ωB97M-V_limited_at_300_°C_by": "a saddle", "ωB97M-V_tunnelling_factor_at_the_highest_saddle": [1.0, 1.0, 1.0, 1.0]}, "doubts": ["A single product has to lose its energy in collisions, so at a reactor's low pressure the rate can be far lower, or the product may fall apart in another way.", "Some of these results are doubtful; see the notes after them."], "notes_on_the_results": {"doubts": ["In ωB97X-D3(BJ) RhH(hfac)(CH3)(CO) has a singlet form at least 39 kJ/mol lower, in which a new C–H bond has formed, so it may not last.", "Its highest saddle lies below the free reactants in electronic energy, where transition-state theory overstates the rate."]}, "run_times": ["search over shapes, conformers and spins, with the learned potential OrbMol-v2, 3 runs (5 to 22 atoms): 9 to 158 s each on 4 vCPUs (AMD EPYC, Intel Xeon).", "ωB97X-D3(BJ) relaxations and vibrations, and single points in four functionals, in PySCF (17 atoms): 8,843 s on 16 vCPUs (AMD EPYC).", "ωB97X-D3(BJ) relaxations and vibrations, and single points in four functionals, in PySCF (5 atoms): 15 s on 4 vCPUs (AMD EPYC).", "ωB97X-D3(BJ) relaxations and vibrations, and single points in four functionals, in PySCF (22 atoms): 5,331 s on 32 vCPUs (AMD EPYC).", "search for a reaction's path, with the learned potential OrbMol-v2, 2 runs (22 atoms): 476 to 660 s each on 16 vCPUs (AMD EPYC, Intel Xeon).", "ωB97X-D3(BJ) single points along a path, in PySCF (22 atoms): 2,852 s on 32 vCPUs (AMD EPYC).", "ωB97X-D3(BJ) saddle search and vibrations, and single points in four functionals, in PySCF (22 atoms): 2,600 s on 32 vCPUs (Intel Xeon).", "ωB97X-D3(BJ) relaxation of a complex, its vibrations, and single points in four functionals, in PySCF, 2 runs (22 atoms): 3,443 to 6,298 s each on 32 vCPUs (AMD EPYC, Intel Xeon)."]}